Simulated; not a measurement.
{"series": "added HF (3/2 for each (1×1) cell), on bare (10-10) faces of the class: nitride", "what_changes": "the material, and with it the slab's cell and thickness", "about": "These values are gathered from the members' own records, and the series may have further members that aren't given here. A pair of members is compared in the methods that have both. The methods disagree on it if two put it in opposite orders, each by more than any stated margin, and it's otherwise too close to tell if one is within that margin. Signs are counted likewise. A percentage is null where the mean size is within the margin. Agreement between methods doesn't show that they're right.", "quantities": [{"quantity": "the mean energy of HF(g) → HF(surface, split or whole), in eV", "methods_and_checks": ["r²SCAN+rVV10, on the lowest structures that a search on learned potentials and DFT's relaxations found. A mean or a change counts from the starting surface. RPBE, rev-vdW-DF2 and HSE06 are single points on the r²SCAN+rVV10 structures and lattice, and of those only rev-vdW-DF2 has dispersion. The cell keeps the untreated lattice, so a modified layer can be strained. Energies have no zero-point, thermal or spin–orbit terms, and none is a barrier. These values haven't been checked against measurements."], "members": [{"member": "bare AlN(10-10), at 9.7 per nm²", "note": "Back bonds broken in the cell: 6. Added atoms that lie beneath a neighbour, other than H on N, O or a halogen: 2. Atoms other than H, N, O, S and halogens that lie over 1.2 Å from the starting places that they best match: 1 Al (up to 3.2 Å; 1 lifted by over 1.5 Å, and at most 2.8). Still whole: 0 of the 9 HF. New bonds among the surface's own atoms: 2 Al–N. Formed, and still on the surface: 1 NH₃ (1 bonded to an atom of the surface).", "r²SCAN+rVV10": -2.82, "RPBE": -2.3, "rev-vdW-DF2": -2.6, "HSE06": -2.59}, {"member": "bare GaN(10-10), at 9.1 per nm²", "note": "Back bonds broken in the cell: 3. Added atoms that lie beneath a neighbour, other than H on N, O or a halogen: 0. Still whole: 0 of the 9 HF. Formed, and still on the surface: 1 NH₄⁺.", "r²SCAN+rVV10": -2.18, "RPBE": -1.6, "rev-vdW-DF2": -1.94, "HSE06": -1.93}], "agreement": {"margin": 0.03, "all methods": {"on_each_member's_sign": {"agree": 2, "disagree": 0}, "on_each_pair's_order": {"agree": 1, "disagree": 0}}, "RPBE against r²SCAN+rVV10": {"on_each_member's_sign": {"agree": 2, "disagree": 0}, "on_each_pair's_order": {"agree": 1, "disagree": 0}, "mean_difference": 0.55, "mean_absolute_difference_as_percent_of_the_mean_size": 22.0, "mean_absolute_difference_in_changes_between_members_as_percent_of_their_mean_size": 9.4}, "rev-vdW-DF2 against r²SCAN+rVV10": {"on_each_member's_sign": {"agree": 2, "disagree": 0}, "on_each_pair's_order": {"agree": 1, "disagree": 0}, "mean_difference": 0.23, "mean_absolute_difference_as_percent_of_the_mean_size": 9.2, "mean_absolute_difference_in_changes_between_members_as_percent_of_their_mean_size": 3.1}, "HSE06 against r²SCAN+rVV10": {"on_each_member's_sign": {"agree": 2, "disagree": 0}, "on_each_pair's_order": {"agree": 1, "disagree": 0}, "mean_difference": 0.24, "mean_absolute_difference_as_percent_of_the_mean_size": 9.6, "mean_absolute_difference_in_changes_between_members_as_percent_of_their_mean_size": 3.1}}}, {"quantity": "the rise of the vacuum level over the slab's inside, in eV", "methods_and_checks": ["r²SCAN+rVV10, on the lowest structures that a search on learned potentials and DFT's relaxations found. A mean or a change counts from the starting surface. RPBE, rev-vdW-DF2 and HSE06 are single points on the r²SCAN+rVV10 structures and lattice, and of those only rev-vdW-DF2 has dispersion. The cell keeps the untreated lattice, so a modified layer can be strained. Energies have no zero-point, thermal or spin–orbit terms, and none is a barrier. These values haven't been checked against measurements. A rebuilt layer's shift of levels depends on the structure that its search ended in, which all the methods share. In 76 such layers a second search moved it by a mean 22% (0.24 eV) in r²SCAN+rVV10, and by up to 2 eV, with a change of sign. It moved 78 plain overlayers' shifts by a mean 4%, and seven of those by 0.05 to 0.5 eV."], "members": [{"member": "bare AlN(10-10), at 9.7 per nm²", "r²SCAN+rVV10": 1.11, "RPBE": 1.12, "rev-vdW-DF2": 1.0, "HSE06": 1.27}, {"member": "bare GaN(10-10), at 9.1 per nm²", "r²SCAN+rVV10": 0.4, "RPBE": 0.42, "rev-vdW-DF2": 0.31, "HSE06": 0.61}], "agreement": {"margin": 0.03, "all methods": {"on_each_member's_sign": {"agree": 2, "disagree": 0}, "on_each_pair's_order": {"agree": 1, "disagree": 0}}, "RPBE against r²SCAN+rVV10": {"on_each_member's_sign": {"agree": 2, "disagree": 0}, "on_each_pair's_order": {"agree": 1, "disagree": 0}, "mean_difference": 0.015, "mean_absolute_difference_as_percent_of_the_mean_size": 2.0, "mean_absolute_difference_in_changes_between_members_as_percent_of_their_mean_size": 1.4}, "rev-vdW-DF2 against r²SCAN+rVV10": {"on_each_member's_sign": {"agree": 2, "disagree": 0}, "on_each_pair's_order": {"agree": 1, "disagree": 0}, "mean_difference": -0.1, "mean_absolute_difference_as_percent_of_the_mean_size": 13.2, "mean_absolute_difference_in_changes_between_members_as_percent_of_their_mean_size": 2.8}, "HSE06 against r²SCAN+rVV10": {"on_each_member's_sign": {"agree": 2, "disagree": 0}, "on_each_pair's_order": {"agree": 1, "disagree": 0}, "mean_difference": 0.185, "mean_absolute_difference_as_percent_of_the_mean_size": 24.5, "mean_absolute_difference_in_changes_between_members_as_percent_of_their_mean_size": 7.0}}}]}